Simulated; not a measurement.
{"title": "Diffusion of Ar through Ni₂Al₃, as an interstitial", "series": ["Ar in intermetallic compounds, between the sites", "Light impurities in Ni₂Al₃, between the sites"], "method": "Plane-wave PAW DFT in VASP 6.6.1, in a neutral periodic cell of the ideal crystal, of fixed size, with no spin–orbit coupling. The supercells have no spin, though PBEsol tested the guest's main structures for a moment. The learned potentials PET-MAD-S 1.6 and PET-OMat-S 1.0 proposed structures and shaped the optimiser's steps, and give none of the values. r²SCAN relaxed them with quicker settings: a coarse 2×2×2 k-mesh, a smearing of 0.2 eV, a cutoff of 400 eV, and softer PAW datasets, some with fewer semicore shells. Those also gave the guest's force constants, by central differences with the host held still. Its final energies are single points at 500 eV, with the recommended or harder datasets, on a 5×5×5 mesh in the coarse mesh's density (Harris's energy), extrapolated from a smearing of 0.1 eV to none. For those each structure was given any symmetry that it had within 0.1 Å, and stretched to those datasets' lattice, which was relaxed at 800 eV. r²SCAN+rVV10, PBEsol and RPBE gave single points at those structures on the coarse mesh, stretched to each one's own lattice (for r²SCAN+rVV10 only to first order, by the pressure), and take r²SCAN's correction for the mesh and its force constants. Each relaxed its own gases and elements.", "search": "Between them the potentials found 60 forms and tried 164 paths. r²SCAN's runs on those that could matter numbered 73 for single points, 2 for relaxations and 4 for searches for saddles. Each new saddle that converged was followed down to its ends. Twenty random cases were searched again, harder and from another seed but with the same potentials. They gave no path that was over 0.02 eV (1%) lower. The guest may push out a host atom that stays near, but the crystal has no other defect. In a real film, grain boundaries are often much faster than the lattice.", "definitions": "A migration barrier is the highest saddle of the lowest path found on which the guest can travel without end in those directions, over its lowest form. Directions are on the conventional cell's three axes. The diffusivity is a lone interstitial's, from harmonic transition-state theory for each hop found, summed over the crystal's network of them. It counts only the guest's own vibrations, and leaves out the host's, tunnelling, recrossing, expansion, melting and changes of phase. The theory fails where a barrier is under a few kT, and an error of 0.1 eV is 0.75 decades at 400 °C. The activation energy and D₀ are those of the tangent to ln D against 1/kT. The permeability is the interstitials' steady flux times a film's thickness, with 1 bar of each named gas on one side and no guest on the other. It assumes a dilute solution, surfaces in equilibrium with the gases, and that no compound of the guest forms, so under a reactive gas it's only a coefficient, to be scaled down to the guest's real activity. A relaxation volume is the defect's swelling of the crystal at a fixed shape: the rise in the cell's pressure times its volume, over the bulk modulus for an even scaling of the perfect crystal. A free crystal's can differ much where the crystal is anisotropic or its atoms shift under pressure, and a small one even in sign. The strain energy is roughly what the even swelling would release, and hasn't been taken off.", "known_errors": "We found no sound measurement for this sort of guest and host, so these values are unchecked. In tests, a still finer mesh moved barriers by up to 0.04 eV (3%) in eight cases, harder datasets at 600 eV by up to 0.01 eV (1%) in six, and a self-consistent density by as much in five. The fine mesh's own correction can be 0.2 eV (about 10%), so the path that the coarse one chose may not be quite the lowest. The cell's size wasn't tested. Relaxation volumes come from the coarse mesh, and were up to 12% off for five interstitials, and probably about 20% for copper's vacancy, though one doubtful test gave 50%. A hop that seemed to lie well under the highest had only one single point, which can miss its top.", "host": {"name": "Ni₂Al₃", "structure": "Ni₂Al₃ type", "space_group": "P-3m1 (164)", "r²SCAN lattice constants, Å": [4.002, 4.001, 4.866], "r²SCAN bulk modulus, under a uniform stretch with no relaxation, GPa": 145, "supercell": "90 sites, about 12 Å or more from their images", "formation energy, eV per atom": {"r²SCAN": -0.65, "r²SCAN+rVV10": -0.64, "PBEsol": -0.62, "RPBE": -0.6}, "r²SCAN mean Bader charges, e": {"Ni": -2.64, "Al": 1.76}}, "traps": "In r²SCAN, the Al vacancy binds this guest by 3.49 eV. That vacancy isn't a plain one: with the guest a host atom leaves its site. In r²SCAN, the Ni vacancy binds this guest by 1.47 eV. That vacancy isn't a plain one: with the guest a host atom leaves its site. With vacancies in equilibrium, r²SCAN has at most about 10^-2 of the guests as interstitials at 400 °C. So a measured diffusivity would be that much lower, unless the guest moves faster with vacancies, which wasn't calculated. Such traps lower the effective diffusivity, but not the steady permeation by interstitials.", "values": {"migration barrier within the (0 0 1) plane, eV": {"static": {"r²SCAN": 1.17, "r²SCAN+rVV10": 1.16, "PBEsol": 0.97, "RPBE": 1.0}, "with zero-point energies": {"r²SCAN": 1.16, "r²SCAN+rVV10": 1.15, "PBEsol": 0.96, "RPBE": 0.99}}, "migration barrier in all three dimensions, eV": {"static": {"r²SCAN": 3.24, "r²SCAN+rVV10": 3.25, "PBEsol": 3.12, "RPBE": 2.78}, "with zero-point energies": {"r²SCAN": 3.22, "r²SCAN+rVV10": 3.23, "PBEsol": 3.1, "RPBE": 2.77}}, "agreement": "r²SCAN, r²SCAN+rVV10, PBEsol and RPBE put the lowest static barrier from 0.97 to 1.17 eV, a spread of 17% of r²SCAN's value.", "diffusivity in the fastest direction": {"direction, in r²SCAN at 400 °C": "within the (0 0 1) plane", "log₁₀ D, with D in m²/s": {"100 °C": {"r²SCAN": -22.7, "r²SCAN+rVV10": -22.6, "PBEsol": -20.0, "RPBE": -20.5}, "400 °C": {"r²SCAN": -15.7, "r²SCAN+rVV10": -15.6, "PBEsol": -14.2, "RPBE": -14.4}, "800 °C": {"r²SCAN": -12.4, "r²SCAN+rVV10": -12.4, "PBEsol": -11.5, "RPBE": -11.6}}, "activation energy at 400 °C, eV": {"r²SCAN": 1.17, "r²SCAN+rVV10": 1.16, "PBEsol": 0.97, "RPBE": 1.0}, "log₁₀ D₀ at 400 °C, with D₀ in m²/s": {"r²SCAN": -6.9, "r²SCAN+rVV10": -6.9, "PBEsol": -6.9, "RPBE": -6.9}}, "diffusivity in the slowest direction": {"direction, in r²SCAN at 400 °C": "along [0 0 1]", "log₁₀ D, with D in m²/s": {"100 °C": {"r²SCAN": -49.2, "r²SCAN+rVV10": -49.3, "PBEsol": -47.5, "RPBE": -43.0}, "400 °C": {"r²SCAN": -29.7, "r²SCAN+rVV10": -29.7, "PBEsol": -28.7, "RPBE": -26.2}, "800 °C": {"r²SCAN": -20.6, "r²SCAN+rVV10": -20.7, "PBEsol": -20.1, "RPBE": -18.5}}, "activation energy at 400 °C, eV": {"r²SCAN": 3.24, "r²SCAN+rVV10": 3.25, "PBEsol": 3.11, "RPBE": 2.78}, "log₁₀ D₀ at 400 °C, with D₀ in m²/s": {"r²SCAN": -5.4, "r²SCAN+rVV10": -5.4, "PBEsol": -5.4, "RPBE": -5.4}}, "log₁₀ of the permeability in the fastest direction, in atoms m⁻¹ s⁻¹": {"under Ar": {"100 °C": {"r²SCAN": -92.3, "r²SCAN+rVV10": -89.9, "PBEsol": -82.0, "RPBE": -87.5}, "400 °C": {"r²SCAN": -44.4, "r²SCAN+rVV10": -43.0, "PBEsol": -38.6, "RPBE": -41.7}, "800 °C": {"r²SCAN": -22.1, "r²SCAN+rVV10": -21.2, "PBEsol": -18.5, "RPBE": -20.4}}}}, "the lowest form, in r²SCAN": {"form": "The guest lies 0.91 Å from the nearest site, which is one of Ni. Sites with no atom of their own within 0.7 Å: Ni (0.9 Å from the guest), Al (1.7 Å from the guest). An atom of Al (2.5 Å from the guest) lies off the sites, or shares one. An atom of Ni (3.2 Å from the guest) lies off the sites, or shares one.", "guest's nearest atoms' distances, Å": {"Al": [2.23, 2.49, 2.78, 2.78], "Ni": [2.87]}, "guest's Bader charge, e": -0.35, "guest's Bader volume, Å³": 17.7, "quanta of the guest's vibrations, meV": [21, 26, 36], "relaxation volume, Å³": 19.6, "strain energy of the fixed cell, eV": 0.14, "atoms around the guest (x y z from it, Å)": "Al 0.62 -0.36 -2.11; Al -2.13 1.23 -0.41; Al -1.57 -1.48 1.74; Al 0.50 2.10 1.74; Ni -1.58 0.91 2.21; Al 2.75 0.96 -0.31; Al 0.55 -2.86 -0.31; Al 0.51 -0.30 3.10; Al 2.45 -1.42 1.47; Ni 2.59 -1.50 -1.12; Ni -1.51 0.87 -2.76; Ni 0.48 -2.63 2.14; Ni 2.52 0.90 2.14"}, "the highest saddle for travel within the (0 0 1) plane, in r²SCAN": {"on a hop in which": "an atom of Al moves 2.08 Å and the guest moves 1.92 Å", "form": "The guest lies 1.87 Å from the nearest site, which is one of Al. Sites with no atom of their own within 0.7 Å: Al (1.9 Å from the guest), Al (1.9 Å from the guest). An atom of Al (2.4 Å from the guest) lies off the sites, or shares one. An atom of Al (2.4 Å from the guest) lies off the sites, or shares one.", "guest's nearest atoms' distances, Å": {"Al": [2.44, 2.44, 2.77, 2.77, 2.81, 2.81, 3.08, 3.08], "Ni": [2.55, 2.55, 3.05, 3.05]}, "guest's Bader charge, e": -0.38, "guest's Bader volume, Å³": 15.9, "quanta of the guest's vibrations across the path, meV": [25, 32], "relaxation volume, Å³": 20.6, "strain energy of the fixed cell, eV": 0.16, "atoms around the guest (x y z from it, Å)": "Al -1.35 1.90 -0.70; Al -1.35 -1.90 0.70; Ni -1.30 1.30 1.76; Ni -1.30 -1.30 -1.76; Al 0.87 2.52 0.75; Al 0.87 -2.52 -0.75; Al 0.74 0.01 -2.71; Al 0.74 -0.01 2.71; Ni 0.73 2.40 -1.75; Ni 0.73 -2.40 1.75; Al 2.76 1.17 -0.74; Al 2.76 -1.17 0.74; Ni 2.71 1.16 1.72; Ni 2.71 -1.16 -1.72"}, "the highest saddle for travel in all three dimensions, in r²SCAN": {"on a hop in which": "an atom of Ni moves 2.81 Å, an atom of Al moves 1.91 Å and the guest moves 1.69 Å", "form": "The guest lies 1.01 Å from the nearest site, which is one of Al. Sites with no atom of their own within 0.7 Å: Al (1.0 Å from the guest), Ni (1.8 Å from the guest), Ni (2.1 Å from the guest). An atom of Ni (2.9 Å from the guest) lies off the sites, or shares one. An atom of Al (3.0 Å from the guest) lies off the sites, or shares one. An atom of Ni (4.4 Å from the guest) lies off the sites, or shares one.", "guest's nearest atoms' distances, Å": {"Al": [2.41, 3.0, 3.01, 3.02], "Ni": [2.44, 2.9, 2.95]}, "guest's Bader charge, e": -0.22, "guest's Bader volume, Å³": 17.8, "quanta of the guest's vibrations, meV": [19, 23, 26], "relaxation volume, Å³": 22.1, "strain energy of the fixed cell, eV": 0.18, "atoms around the guest (x y z from it, Å)": "Al 1.32 1.53 1.31; Ni -0.85 2.28 0.16; Ni 1.21 -2.56 0.60; Ni -0.81 -2.45 -1.41; Al -1.05 -2.57 1.15; Al -0.93 -0.20 -2.85; Al 1.28 -1.43 -2.34; Al 1.26 -1.29 2.58; Ni -2.86 -1.33 0.12; Ni -2.74 0.96 -1.37; Al -2.86 1.00 1.09; Al 3.18 -0.15 -0.49; Al -0.91 2.33 -2.31; Al -0.90 2.18 2.58"}, "path": {"about": "These hops can be repeated without end, with any steps between forms that differ by under 0.35 Å, which are taken to have no barrier and aren't listed. Energies here are r²SCAN's with the quicker settings, which can be 0.1 eV or more off, over form A, which is the lowest. A form with no energy wasn't fully relaxed in DFT, and its shape may be a learned potential's. A is in none of these hops, so the barrier includes their forms' height over it, and reaching them from A may cost more.", "forms": {"A": {"energy, eV": 0.0, "form": "The guest lies 0.91 Å from the nearest site, which is one of Ni. Sites with no atom of their own within 0.7 Å: Ni (0.9 Å from the guest), Al (1.7 Å from the guest). An atom of Al (2.5 Å from the guest) lies off the sites, or shares one. An atom of Ni (3.2 Å from the guest) lies off the sites, or shares one.", "guest's nearest atoms' distances, Å": {"Al": [2.23, 2.49, 2.78, 2.78], "Ni": [2.87]}}, "B": {"energy, eV": null, "form": "The guest lies 0.95 Å from the nearest site, which is one of Al. Sites with no atom of their own within 0.7 Å: Al (0.9 Å from the guest), Al (1.8 Å from the guest). An atom of Al (2.5 Å from the guest) lies off the sites, or shares one. An atom of Al (2.9 Å from the guest) lies off the sites, or shares one.", "guest's nearest atoms' distances, Å": {"Ni": [2.29, 2.33], "Al": [2.47, 2.9]}}, "C": {"energy, eV": null, "form": "The guest lies 2.42 Å from the nearest site, which is one of Al.", "guest's nearest atoms' distances, Å": {"Al": [2.62, 2.62, 2.62, 2.62, 2.62, 2.62, 2.71, 2.72], "Ni": [2.94, 2.94, 2.94, 2.94, 2.94, 2.95]}}}, "hops": [{"from": "B", "to": "C", "in which": "an atom of Al moves 2.08 Å and the guest moves 1.92 Å", "top, eV": 1.2}, {"from": "C", "to": "B", "in which": "an atom of Al moves 2.08 Å and the guest moves 1.92 Å", "top, eV": 1.2}]}, "notes_on_the_results": {"doubts": ["At a limiting saddle it's mostly the host's atoms that move, so its prefactor assumes a quantum of 20 meV for them."]}, "run_times": ["a perfect crystal, relaxed in r²SCAN in VASP, 4 runs (1 to 5 atoms): 50 to 690 s each on 32 vCPUs (AMD EPYC).", "a perfect crystal, relaxed in PBEsol in VASP, 3 runs (1 to 5 atoms): 27 to 239 s each on 32 vCPUs (AMD EPYC, Intel Xeon).", "a perfect crystal, relaxed in RPBE in VASP, 3 runs (1 to 5 atoms): 27 to 380 s each on 32 vCPUs (AMD EPYC).", "a perfect crystal, relaxed in r²SCAN+rVV10 in VASP, 3 runs (1 to 5 atoms): 52 to 560 s each on 32 vCPUs (AMD EPYC, Intel Xeon).", "a reference gas, relaxed in r²SCAN in VASP, with its vibrations (1 atoms): 55 s on 16 vCPUs (AMD EPYC).", "a reference gas, relaxed in PBEsol in VASP, with its vibrations (1 atoms): 25 s on 16 vCPUs (Intel Xeon).", "a reference gas, relaxed in RPBE in VASP, with its vibrations (1 atoms): 31 s on 16 vCPUs (AMD EPYC).", "a reference gas, relaxed in r²SCAN+rVV10 in VASP, with its vibrations (1 atoms): 80 s on 16 vCPUs (Intel Xeon).", "single points in r²SCAN and r²SCAN+rVV10 in VASP, with Bader charges by critic2, and r²SCAN's levels on the fine mesh, 4 runs (90 to 91 atoms): 1,713 to 4,851 s each on 32 vCPUs (AMD EPYC, Intel Xeon).", "a PBEsol single point in VASP, on the coarse mesh, 4 runs (90 to 91 atoms): 324 to 518 s each on 16 vCPUs (AMD EPYC, Intel Xeon).", "a RPBE single point in VASP, on the coarse mesh, 4 runs (90 to 91 atoms): 296 to 634 s each on 16 vCPUs (AMD EPYC, Intel Xeon).", "a search for forms and paths with the learned potential PET-MAD-S 1.6, which only proposes structures (91 atoms): 1,409 s on 8 vCPUs (AMD EPYC).", "a search for forms and paths with the learned potential PET-OMat-S 1.0, which only proposes structures (91 atoms): 818 s on 8 vCPUs (AMD EPYC).", "the choice of the next runs, with any further paths from the learned potential PET-MAD-S 1.6, 7 runs: 3 to 5 s each on 4 vCPUs (AMD EPYC).", "a r²SCAN single point in VASP, to screen a proposed structure, 73 runs (91 atoms): 328 to 1,029 s each on 16 vCPUs (AMD EPYC, Intel Xeon).", "a r²SCAN relaxation in VASP, with the guest's force constants, 2 runs (91 atoms): 2,025 to 2,275 s each on 32 vCPUs (AMD EPYC).", "a r²SCAN search for a saddle in VASP, with the guest's force constants and a descent to its ends, 4 runs (91 atoms): 1,224 to 6,833 s each on 32 vCPUs (AMD EPYC).", "PBEsol single points in VASP, with and without spin, 2 runs (91 atoms): 912 to 1,004 s each on 16 vCPUs (AMD EPYC, Intel Xeon)."]}